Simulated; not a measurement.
{"series": "Pairs of F on a site of O with a defect on a site of Si in orthorhombic Si2N2O, at the charge 0", "what_changes": "the partner", "about": "These values are gathered from the members' own records, and the series may have further members that aren't given here. A pair of members is compared in the methods that have both. The methods disagree on it if two put it in opposite orders, each by more than any stated margin, and it's otherwise too close to tell if one is within that margin. Signs are counted likewise. A percentage is null where the mean size is within the margin. Agreement between methods doesn't show that they're right.", "quantities": [{"quantity": "the relaxation volume, in Å³", "methods_and_checks": ["Plane-wave PAW DFT, from supercells' stresses, with each method on its own lattice. Against measurements, and as a share of their mean size, HSE06 missed the volumes of 12 dopants in Si, Ge, GaAs and diamond by 20% on average, the pressure shifts of 16 levels in Si, Ge, GaAs and InP by 19%, and the traceless dipoles of 6 defects in Si and diamond by 26%, with every clear sign right. Most of those levels' shifts are largely the band's own. No other host was checked, and so no oxide or nitride."], "members": [{"member": "Al on a site of Si", "HSE06": 6.7, "DD-r²SCAN": 6.5, "r²SCAN": 6.6}, {"member": "B on a site of Si", "HSE06": -2.8, "DD-r²SCAN": -2.7, "r²SCAN": -2.7}, {"member": "P on a site of Si", "HSE06": 8.1, "DD-r²SCAN": 8.6, "r²SCAN": 9.4}], "agreement": {"margin": 0.7, "all methods": {"on_each_member's_sign": {"agree": 3, "disagree": 0}, "on_each_pair's_order": {"agree": 3, "disagree": 0}}, "DD-r²SCAN against HSE06": {"on_each_member's_sign": {"agree": 3, "disagree": 0}, "on_each_pair's_order": {"agree": 3, "disagree": 0}, "mean_difference": 0.133, "mean_absolute_difference_as_percent_of_the_mean_size": 4.5, "mean_absolute_difference_in_changes_between_members_as_percent_of_their_mean_size": 6.4}, "r²SCAN against HSE06": {"on_each_member's_sign": {"agree": 3, "disagree": 0}, "on_each_pair's_order": {"agree": 3, "disagree": 0}, "mean_difference": 0.433, "mean_absolute_difference_as_percent_of_the_mean_size": 8.5, "mean_absolute_difference_in_changes_between_members_as_percent_of_their_mean_size": 12.8}}}]}